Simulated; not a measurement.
{"formula": "Ca2Mn12P7", "space_group": "P-6", "property": "plasma frequency and Fermi velocity", "method": {"name": "r²SCAN", "program": "The DFT code and BoltzTraP2 26.3.1", "known_error": "In our tests on 28 metals, its plasma frequencies missed the measured ones by 13% in the median and were mostly too high, most of all in the magnets Fe and FeSn, at 1.7 and 2.6 times the measured."}, "notes": ["BoltzTraP2 interpolated the bands from 234 irreducible k-points. The sums over the Fermi surface are at 300 K, without spin–orbit coupling. The plasma frequency is Drude's, unscreened. All electrons are taken to have one mean free path λ, which isn't calculated. Correlations that make electrons heavier are left out.", "These are the figures of the magnetic order that is given, and can change much with that order.", "The remaining notes are on the crystal's structure and ground state.", "r²SCAN can give a metal moments that are too large, or that the real one lacks, and can choose the wrong order.", "r²SCAN's large moments on Mn made several metals' volumes over 5% too large in our tests."], "values": {"plasma_frequency_eV": 1.11, "rms_fermi_velocity_1e5_m_per_s": 1.19, "resistivity_times_mean_free_path_1e-16_ohm_m2": 53.3, "lowest_plasma_frequency_eV": 1.04, "highest_plasma_frequency_eV": 1.23, "resistivity_times_mean_free_path_along_best_axis_1e-16_ohm_m2": 46.3, "resistivity_times_mean_free_path_along_worst_axis_1e-16_ohm_m2": 57.7, "spin_polarisation_of_current_percent": -14}, "structure": {"cell": {"a": 9.575, "c": 3.826}, "sites": [["Ca", "1a", 0, 0, 0], ["Ca", "1d", "1/3", "2/3", 0.5], ["Mn", "3j", 0.091, 0.3806, 0], ["Mn", "3j", 0.3872, 0.215, 0], ["Mn", "3k", 0.0524, 0.7654, 0.5], ["Mn", "3k", 0.5403, 0.1057, 0.5], ["P", "1e", "2/3", "1/3", 0], ["P", "3j", 0.0834, 0.6291, 0], ["P", "3k", 0.2531, 0.0439, 0.5]], "relaxed_in": "r²SCAN", "starting_structure": "a guess, made by putting other elements into another crystal's structure, and relaxing or resizing it with learned potentials"}, "ground_state": {"method": "r²SCAN", "program": "dft", "energy_above_hull_meV_per_atom": 27, "magnetic_order": "ferrimagnetic"}, "notes_on_the_results": {"notes": ["The plasma frequency is 1.04 eV in the ab plane and 1.23 along c, with a root mean square of 1.11.", "The resistivity times λ is 57.7 × 10⁻¹⁶ Ω m² in the ab plane and 46.3 along c, with a harmonic mean of 53.3.", "The mean plasma frequency is 0.73 eV for the majority spin and 0.83 eV for the minority spin, which add in squares. In these sums the two spins have 0.23 and 0.25 states per eV and atom, with root-mean-square velocities of 1.13 and 1.23 × 10⁵ m/s. With one relaxation time, the current's spin polarisation is 14%, in favour of the minority spin."]}, "run_times": {"this_property": ["r²SCAN single point with band energies, 5 runs (21 atoms, 351 k-points, spin-polarised): from 44 s (bands at 35 k-points) to 3.0 min (bands at 320 k-points) on 16 vCPUs (AMD EPYC), summing to 9.2 min.", "BoltzTraP2, band interpolation and Boltzmann transport, 3 runs (21 atoms): from 5 s (15 bands, 234 irreducible k-points) to 6 s (15 bands, 81 irreducible k-points) on 4 vCPUs (AMD EPYC), summing to 17 s.", "Together these used 2.5 vCPU-hours."]}}